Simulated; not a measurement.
{"formula": "Zr6Zn6N", "space_group": "Fd-3m", "property": "magnetic ground state among collinear orders", "method": {"name": "r²SCAN", "program": "dft", "known_error": "On metals with no moment on V to Ni or in an f shell in our tests, it told rightly whether a magnet has a net moment or is an antiferromagnet in 4 of 7, gave moments to 7 of 18 that have no magnetic order, and made weak magnets' moments several times too large. Its competing phases and elements may have used one too. Put on one zero, their energies agreed within 0.13 meV per atom in nine of ten, but about one magnetic run in fifty ended in another state."}, "notes": ["The moments are spins alone, and a site's is that within a sphere whose radius is about 0.4 of its atom's shortest bond.", "The polarisation is averaged over about 0.1 eV."], "caution": "Some of these results are doubtful; see the notes after them.", "values": {"magnetic_order": "ferromagnetic", "kind_of_order_is_decided_in_this_method": false, "net_moment_μB_per_formula_unit": 1.12, "magnetisation_T": 0.06, "site_moments_μB": {"Zr": 0.07}, "spin_polarisation_at_fermi_level_percent": 17, "list_of_orders": [{"order": "parallel spins", "energy_meV_per_magnetic_atom": 0}, {"order": "no moments", "energy_meV_per_magnetic_atom": 1.7}]}, "structure": {"origin_choice": 2, "cell": {"a": 12.027}, "sites": [["Zr", "48f", 0.4345, 0.125, 0.125], ["Zn", "16c", 0, 0, 0], ["Zn", "32e", 0.2054, 0.2054, 0.2054], ["N", "8b", 0.375, 0.375, 0.375]], "relaxed_in": "r²SCAN", "starting_structure": "a guess, made by putting other elements into another crystal's structure, and relaxing or resizing it with learned potentials"}, "ground_state": {"method": "r²SCAN", "program": "dft", "energy_above_hull_meV_per_atom": 5}, "notes_on_the_results": {"notes": ["By their coarse meshes of k-points, the list's energies can be several meV off.", "The magnetic order is undecided, since the lowest states are too close to rank with confidence. One of them has no moments, and the values are for another. The pairs that N bridges at over 140° are Zr–N–Zr at 4.58 Å (180°). DFT often gives a metal weak moments that the real one lacks, so this one's may not be real.", "This is the lowest state found from eight collinear starts. The list's distances and energies, per Zr, are from rougher runs with fewer k-points, on the structure relaxed from parallel spins. With the full k-points, and relaxed only where that promised a gain, the best other state lies 1.6 meV per Zr higher."]}}